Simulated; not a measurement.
{"material": "One layer of WS₂ on one polar layer of CuInP₂S₆, in both of its polarities", "series": ["One layer of a semiconductor on one of CuInP₂S₆: the semiconductor, and with it the polar layer's strain changes", "One layer of WS₂ on one polar layer: the polar layer, and with it that layer's strain changes"], "method": "Plane-wave PAW DFT in VASP, with static nuclei and a dipole correction, for a free-standing stack. It's relaxed in r²SCAN+rVV10 at 600 eV and 6×6 k-points, and again in each of rev-vdW-DF2 and optB86b-vdW, on that method's own lattice. The cell has 2×2 of the semiconductor, on its own lattice, over 1×1 of the polar layer, which is strained to fit it. Their lattices are 0° apart. HSE06-D3(BJ) gives single points on the r²SCAN+rVV10 structures, at 450 eV and 3×3 k-points. Levels are generalised Kohn–Sham ones, on the mesh and the lines of symmetry, or for HSE06 on its mesh and at the main method's edges and valleys. Spin–orbit coupling is left out unless it's named, and starts with spin were tried in r²SCAN+rVV10. Each layer's type of structure is assumed, and it may never have been made in that form. In each polarity, every registry in which the layers share a threefold axis was roughly relaxed in rev-vdW-DF2, with the semiconductor as it is and turned by 60°, and all methods take the lowest. No lower symmetry was tried. The FFT grids are set by hand, so that compared runs share them, and VASP warns wherever one is under its accurate size.", "definitions": "The binding energy is against the layers alone on the same lattice, per area of one interface, and a spacing is between the facing planes of atoms. The potential's step is the electrostatic potential in the vacuum above less that below, and so is positive where the dipole points up. An electron's vacuum level is that much higher below than above. The polarisation is the dipole per area, which is ε₀ times the step. The moved electrons are those that cross the middle of a gap as the layers are put together. A layer's edge is its highest filled or lowest empty state that lies mostly on its atoms, and is null if under 70% of that state does, if it may be a nearly free state, if the filled and empty bands cross, or if none was among the calculated bands.", "known_errors": ["These junctions weren't checked against measurements. The polar layer's strain moves its band edges, and a real junction would have a moiré in its place.", "These methods' gaps, HSE06's included, are usually under a free layer's quasiparticle gap, so they can close the gap, and move charge across it, where a real junction wouldn't."], "doubts": ["HSE06-D3(BJ)'s energy between the polarities is probably too large. In the first four junctions with Cu it was about twice r²SCAN+rVV10's, and nearly all from D3's pairwise term."], "layers_from_the_bottom": [{"layer": "CuInP₂S₆", "structure": "of CuInP₂S₆'s type", "r²SCAN+rVV10": {"own_lattice_constant_A": 6.087, "strain_percent": 4.27, "size_of_its_own_step_V": 0.505}}, {"layer": "WS₂", "structure": "trigonal prismatic (H)", "r²SCAN+rVV10": {"own_lattice_constant_A": 3.173, "strain_percent": 0.0, "size_of_its_own_step_V": 0.0}}], "polarities": {"its dipole towards the semiconductor, which lies on its side with the Cu": {"binding_energy_meV_per_A2": {"r²SCAN+rVV10": 17.13}, "spacing_A": {"r²SCAN+rVV10": 3.31, "rev-vdW-DF2": 3.25, "optB86b-vdW": 3.26}, "potential's_step_V": {"r²SCAN+rVV10": 0.491, "rev-vdW-DF2": 0.406, "optB86b-vdW": 0.415, "HSE06-D3(BJ)": 0.524}, "electrons_moved_up_to_the_semiconductor_1e12_per_cm2": {"r²SCAN+rVV10": [1.06]}, "gap_eV": {"r²SCAN+rVV10": 1.406, "rev-vdW-DF2": 1.1, "rev-vdW-DF2 with spin–orbit coupling": 0.891, "optB86b-vdW": 1.113, "HSE06": 1.859}, "valence_and_conduction_edges_against_the_vacuum_above_eV": {"r²SCAN+rVV10": [-5.924, -4.518], "rev-vdW-DF2": [-5.942, -4.841], "rev-vdW-DF2 with spin–orbit coupling": [-5.733, -4.842], "optB86b-vdW": [-5.892, -4.779], "HSE06": [-6.127, -4.268]}, "their_places_in_the_common_cell's_folded_zone": {"r²SCAN+rVV10": ["Γ, with 6% and 94% on the layers from the bottom", "Γ, with 96% and 4% on the layers from the bottom"], "rev-vdW-DF2 with spin–orbit coupling": ["K, with 0% and 100% on the layers from the bottom", "Γ, with 93% and 7% on the layers from the bottom"], "HSE06": ["K, with 0% and 100% on the layers from the bottom", "Γ, with 97% and 3% on the layers from the bottom"]}, "alignment": {"r²SCAN+rVV10": "staggered, with the valence edge on the semiconductor and the conduction edge on the polar layer", "rev-vdW-DF2": "staggered, with the valence edge on the semiconductor and the conduction edge on the polar layer", "rev-vdW-DF2 with spin–orbit coupling": "staggered, with the valence edge on the semiconductor and the conduction edge on the polar layer", "optB86b-vdW": "staggered, with the valence edge on the semiconductor and the conduction edge on the polar layer", "HSE06": "staggered, with the valence edge on the semiconductor and the conduction edge on the polar layer"}, "semiconductor's_valence_and_conduction_edges_over_the_polar_layer's_eV": {"r²SCAN+rVV10": [0.291, 0.53], "rev-vdW-DF2": [0.246, 0.788], "rev-vdW-DF2 with spin–orbit coupling": [0.446, 0.72], "optB86b-vdW": [0.252, 0.783], "HSE06": [0.543, 0.47]}, "semiconductor's_edges_against_the_vacuum_below_the_polar_layer_eV": {"r²SCAN+rVV10": [-6.414, -4.478], "rev-vdW-DF2": [-6.348, -4.46], "rev-vdW-DF2 with spin–orbit coupling": [-6.138, -4.527], "optB86b-vdW": [-6.306, -4.41], "HSE06": [-6.651, -4.322]}}, "its dipole away from the semiconductor, which lies on its side without the Cu": {"binding_energy_meV_per_A2": {"r²SCAN+rVV10": 15.49}, "spacing_A": {"r²SCAN+rVV10": 3.33, "rev-vdW-DF2": 3.26, "optB86b-vdW": 3.27}, "potential's_step_V": {"r²SCAN+rVV10": -0.498, "rev-vdW-DF2": -0.417, "optB86b-vdW": -0.415, "HSE06-D3(BJ)": -0.492}, "electrons_moved_up_to_the_semiconductor_1e12_per_cm2": {"r²SCAN+rVV10": [-0.07]}, "gap_eV": {"r²SCAN+rVV10": 0.888, "rev-vdW-DF2": 0.651, "rev-vdW-DF2 with spin–orbit coupling": 0.443, "optB86b-vdW": 0.662, "HSE06": 1.32}, "valence_and_conduction_edges_against_the_vacuum_above_eV": {"r²SCAN+rVV10": [-5.923, -5.035], "rev-vdW-DF2": [-5.941, -5.291], "rev-vdW-DF2 with spin–orbit coupling": [-5.733, -5.29], "optB86b-vdW": [-5.892, -5.23], "HSE06": [-6.126, -4.806]}, "their_places_in_the_common_cell's_folded_zone": {"r²SCAN+rVV10": ["Γ, with 6% and 94% on the layers from the bottom", "Γ, with 96% and 4% on the layers from the bottom"], "rev-vdW-DF2 with spin–orbit coupling": ["K, with 0% and 100% on the layers from the bottom", "Γ, with 94% and 6% on the layers from the bottom"], "HSE06": ["K, with 0% and 100% on the layers from the bottom", "Γ, with 98% and 2% on the layers from the bottom"]}, "alignment": {"r²SCAN+rVV10": "staggered, with the valence edge on the semiconductor and the conduction edge on the polar layer", "rev-vdW-DF2": "staggered, with the valence edge on the semiconductor and the conduction edge on the polar layer", "rev-vdW-DF2 with spin–orbit coupling": "staggered, with the valence edge on the semiconductor and the conduction edge on the polar layer", "optB86b-vdW": "staggered, with the valence edge on the semiconductor and the conduction edge on the polar layer", "HSE06": "staggered, with the valence edge on the semiconductor and the conduction edge on the polar layer"}, "semiconductor's_valence_and_conduction_edges_over_the_polar_layer's_eV": {"r²SCAN+rVV10": [0.743, 1.048], "rev-vdW-DF2": [0.62, 1.237], "rev-vdW-DF2 with spin–orbit coupling": [0.812, null], "optB86b-vdW": [0.628, 1.234], "HSE06": [null, 1.008]}, "semiconductor's_edges_against_the_vacuum_below_the_polar_layer_eV": {"r²SCAN+rVV10": [-5.425, -3.49], "rev-vdW-DF2": [-5.524, -3.637], "rev-vdW-DF2 with spin–orbit coupling": [-5.316, null], "optB86b-vdW": [-5.476, -3.581], "HSE06": [-5.634, -3.305]}}}, "changes_as_the_dipole_turns_towards_the_semiconductor": {"energy_meV_per_A2": {"r²SCAN+rVV10": -1.64, "rev-vdW-DF2": -1.46, "optB86b-vdW": -1.5, "HSE06-D3(BJ)": -3.95}, "methods_agree_on_the_lower_polarity": "yes", "potential's_step_V": {"r²SCAN+rVV10": 0.988, "rev-vdW-DF2": 0.824, "optB86b-vdW": 0.83, "HSE06-D3(BJ)": 1.016}, "mean_electrostatic_potential_at_the_semiconductor's_atoms_over_the_polar_layer's_V": {"r²SCAN+rVV10": 0.487, "rev-vdW-DF2": 0.397, "rev-vdW-DF2 with spin–orbit coupling": 0.395, "optB86b-vdW": 0.401, "HSE06": 0.504}, "semiconductor's_valence_edge_over_the_polar_layer's_eV": {"r²SCAN+rVV10": -0.453, "rev-vdW-DF2": -0.373, "rev-vdW-DF2 with spin–orbit coupling": -0.366, "optB86b-vdW": -0.376, "methods_agree_on_the_sign": "yes"}, "semiconductor's_conduction_edge_over_the_polar_layer's_eV": {"r²SCAN+rVV10": -0.518, "rev-vdW-DF2": -0.45, "optB86b-vdW": -0.451, "HSE06": -0.539, "methods_agree_on_the_sign": "yes"}}, "r²SCAN+rVV10_structure_with_the_dipole_towards_the_semiconductor": {"cell_A": [[5.4963, -3.1733, 0.0], [5.4963, 3.1733, 0.0], [0.0, 0.0, 24.0]], "fractional_positions": {"Cu": "0.0000 0.0000 0.4250", "In": "0.3333 0.3333 0.3569", "P": "0.6667 0.6667 0.4107; 0.6667 0.6667 0.3183", "S": "0.6506 0.9886 0.4349; 0.3595 0.9774 0.2967; 0.3607 0.6506 0.4349; 0.6631 0.3595 0.2967; 0.9886 0.3607 0.4349; 0.9774 0.6631 0.2967; 0.1679 0.1653 0.5728; 0.1673 0.1662 0.7032; 0.1653 0.6668 0.5728; 0.1662 0.6666 0.7032; 0.6668 0.1679 0.5728; 0.6666 0.1673 0.7032; 0.6667 0.6667 0.5727; 0.6667 0.6667 0.7031", "W": "0.0000 0.0000 0.6380; 0.9999 0.4994 0.6379; 0.5006 0.9999 0.6379; 0.4994 0.5006 0.6379"}}, "run_times": ["r²SCAN+rVV10 relaxation in VASP, 2 runs (3 atoms): 62 to 94 s each on 8 vCPUs (AMD EPYC).", "r²SCAN+rVV10 relaxation in VASP, 3 runs (10 atoms): 781 to 1,355 s each on 16 vCPUs (AMD EPYC).", "rev-vdW-DF2 relaxation in VASP, 2 runs (3 to 10 atoms): 80 to 814 s each on 8 vCPUs (AMD EPYC).", "rev-vdW-DF2 relaxation in VASP (10 atoms): 918 s on 16 vCPUs (AMD EPYC).", "rev-vdW-DF2 relaxation in VASP, 14 runs (22 atoms): 338 to 1,145 s each on 32 vCPUs (AMD EPYC, Intel Xeon).", "r²SCAN+rVV10 relaxation in VASP, 2 runs (22 atoms): 1,041 to 1,095 s each on 32 vCPUs (AMD EPYC).", "r²SCAN+rVV10 single point and bands in VASP, 2 runs (22 atoms): 947 to 1,045 s each on 32 vCPUs (AMD EPYC).", "r²SCAN+rVV10 single points in VASP (12 atoms): 1,340 s on 16 vCPUs (AMD EPYC).", "rev-vdW-DF2 single point and bands in VASP, 2 runs (22 atoms): 1,024 to 1,236 s each on 32 vCPUs (AMD EPYC, Intel Xeon).", "single point and bands in VASP, with no result as it ran out of memory, 2 runs: 2,211 to 3,170 s each on 32 vCPUs (Intel Xeon).", "rev-vdW-DF2 single point and bands with spin–orbit coupling in VASP, 2 runs (22 atoms): 4,634 to 5,139 s each on 60 vCPUs (AMD EPYC, Intel Xeon).", "rev-vdW-DF2 single points in VASP (12 atoms): 523 s on 8 vCPUs (AMD EPYC).", "optB86b-vdW relaxation in VASP, 2 runs (3 to 10 atoms): 81 to 834 s each on 8 vCPUs (AMD EPYC).", "optB86b-vdW relaxation in VASP (10 atoms): 653 s on 16 vCPUs (AMD EPYC).", "optB86b-vdW relaxation in VASP, 2 runs (22 atoms): 626 to 767 s each on 32 vCPUs (AMD EPYC).", "optB86b-vdW single point and bands in VASP, 2 runs (22 atoms): 766 to 1,121 s each on 32 vCPUs (AMD EPYC).", "optB86b-vdW single points in VASP (12 atoms): 373 s on 8 vCPUs (AMD EPYC).", "r²SCAN+rVV10 single points with spin in VASP, 2 runs (22 atoms): 2,198 to 2,334 s each on 32 vCPUs (AMD EPYC, Intel Xeon).", "r²SCAN+rVV10 single points of the layers, together and alone, in VASP, 2 runs (22 atoms): 637 to 778 s each on 32 vCPUs (AMD EPYC).", "HSE06-D3(BJ) single point in VASP, 2 runs (22 atoms): 785 to 918 s each on 32 vCPUs (AMD EPYC, Intel Xeon)."]}